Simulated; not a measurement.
{"series": "Competing phases: perovskite SrZrO₃ with n times 1 Ba for Sr, with its cations in a quasi-random order, stress-free", "what_changes": "the share", "about": "These values are gathered from the members' own records, and the series may have further members that aren't given here. A pair of members is compared in the methods that have both. The methods disagree on it if two put it in opposite orders, each by more than any stated margin, and it's otherwise too close to tell if one is within that margin. Signs are counted likewise. A percentage is null where the mean size is within the margin. Agreement between methods doesn't show that they're right.", "quantities": [{"quantity": "its energy over the compounds into which it could split, in meV per formula unit", "methods_and_checks": ["DFT in VASP at 0 K, in small ordered cells, from structures that the learned potential PET-MAD proposed. Each functional has its own relaxations, but for HSE06, which is on the r²SCAN+rVV10 structures. For such cells it has no check against measurements. A doped cell is one arrangement in one shape of cell, either of which can decide the sign of a change."], "members": [{"member": "n = 2 in 8 formula units, Sr₆Ba₂Zr₈O₂₄", "note": "As the cell repeats, its added Ba atoms form endless rows of sites under 4 Å apart.", "r²SCAN+rVV10": 46.5, "PBEsol": 38.6, "LDA": 42.6, "HSE06": 41.5}, {"member": "n = 4 in 8 formula units, Sr₄Ba₄Zr₈O₂₄", "note": "As the cell repeats, its added Ba atoms form an endless network of sites under 4 Å apart.", "r²SCAN+rVV10": 61.6, "PBEsol": 51.8, "LDA": 57.5, "HSE06": 55.6}, {"member": "n = 6 in 8 formula units, Sr₂Ba₆Zr₈O₂₄", "note": "As the cell repeats, its remaining Sr atoms form endless rows of sites under 4 Å apart.", "r²SCAN+rVV10": 47.5, "PBEsol": 39.2, "LDA": 43.3, "HSE06": 42.2}], "agreement": {"margin": 1.5, "all methods": {"on_each_member's_sign": {"agree": 3, "disagree": 0}, "on_each_pair's_order": {"agree": 2, "disagree": 0, "too_close_to_tell": 1}}, "PBEsol against r²SCAN+rVV10": {"on_each_member's_sign": {"agree": 3, "disagree": 0}, "on_each_pair's_order": {"agree": 2, "disagree": 0, "too_close_to_tell": 1}, "mean_difference": -8.67, "mean_absolute_difference_as_percent_of_the_mean_size": 16.7, "mean_absolute_difference_in_changes_between_members_as_percent_of_their_mean_size": 12.6}, "LDA against r²SCAN+rVV10": {"on_each_member's_sign": {"agree": 3, "disagree": 0}, "on_each_pair's_order": {"agree": 2, "disagree": 0, "too_close_to_tell": 1}, "mean_difference": -4.07, "mean_absolute_difference_as_percent_of_the_mean_size": 7.8, "mean_absolute_difference_in_changes_between_members_as_percent_of_their_mean_size": 2.0}, "HSE06 against r²SCAN+rVV10": {"on_each_member's_sign": {"agree": 3, "disagree": 0}, "on_each_pair's_order": {"agree": 2, "disagree": 0, "too_close_to_tell": 1}, "mean_difference": -5.43, "mean_absolute_difference_as_percent_of_the_mean_size": 10.5, "mean_absolute_difference_in_changes_between_members_as_percent_of_their_mean_size": 6.6}}}]}